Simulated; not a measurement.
{"formula": "Y5Ni6In11", "space_group": "Cmmm", "property": "Bader charges", "method": {"name": "r²SCAN, with Bader's analysis of the density", "program": "our DFT code", "known_error": "In our tests on over 100 crystals, our DFT code's and VASP's mean charges of an element differed by 0.01 e in the median, and by about 0.3 e at most, in perchlorates, where our DFT code's match a calculation with all the electrons."}, "notes": ["Sites are numbered by element in the order of the structure's list, and are given only where an element's atoms differ by 0.05 e or more.", "A Bader charge is not an oxidation state: in a salt it's usually smaller, and in an alloy it also counts how the atoms share the space.", "Our own script averages the atoms' charges, and gives any maximum of the density on a bond between two like atoms of a non-metal or metalloid to those atoms.", "Electrons between the atoms, as in an electride, count as an atom's unless the density has a maximum there."], "values": {"mean_charges_e": {"Y": 1.62, "Ni": -0.81, "In": -0.3}, "charges_of_unlike_sites_e": {"Y1": 1.73, "Y2": 1.6, "Ni1": -0.88, "Ni2": -0.78, "In1": -0.23, "In2": -0.19, "In3": -0.38, "In4": -0.16, "In5": -0.4}, "mean_basin_volumes_Å3": {"Y": 16.7, "Ni": 17.5, "In": 23.5}}, "structure": {"cell": {"a": 14.337, "b": 14.516, "c": 4.304}, "sites": [["Y", "2a", 0, 0, 0], ["Y", "8q", 0.1746, 0.3662, 0.5], ["Ni", "4g", 0.403, 0, 0], ["Ni", "8q", 0.1361, 0.0835, 0.5], ["In", "2c", 0.5, 0, 0.5], ["In", "4g", 0.2222, 0, 0], ["In", "4i", 0, 0.3426, 0], ["In", "4j", 0, 0.197, 0.5], ["In", "8p", 0.1579, 0.1939, 0]], "relaxed_in": "r²SCAN", "starting_structure": "a guess, made by putting other elements into another crystal's structure, and relaxing or resizing it with learned potentials"}, "ground_state": {"method": "r²SCAN", "program": "our DFT code", "energy_above_hull_meV_per_atom": 19, "magnetic_order": "none"}, "run_times": {"this_property": ["Our DFT code, r²SCAN single point with Bader charges (22 atoms, 192 k-points): 23 s on 16 vCPUs (AMD EPYC)."]}}